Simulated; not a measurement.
{"formula": "CaBi2O6", "space_group": "P4_2/mnm", "property": "effective masses", "method": {"name": "r²SCAN without spin–orbit coupling or phonons, as the bare bands' conductivity masses, averaged over each edge's carriers at 300 K", "program": "The DFT code and BoltzTraP2 26.3.1", "known_error": "Our tests don't cover masses that fail their checks, or that are from a gap under 0.1 eV."}, "notes": ["Carrier masses, by BoltzTraP2 on the DFT code's bands in r²SCAN without spin–orbit coupling, whose gap is 0.09 eV. They are averaged over the carriers in all of a band edge's valleys at 300 K, with one relaxation time. The figures in these notes are only a guide, and aren't given as values.", "The remaining notes are on the crystal's structure and ground state.", "The ground state's two gaps alone don't show whether spin–orbit coupling has inverted the bands."], "caution": "Some of these results are doubtful; see the notes after them.", "structure": {"cell": {"a": 5.013, "c": 10.111}, "sites": [["Ca", "2a", 0, 0, 0], ["Bi", "4e", 0, 0, 0.3328], ["O", "4f", 0.3178, 0.3178, 0], ["O", "8j", 0.2979, 0.2979, 0.3214]], "relaxed_in": "r²SCAN", "starting_structure": "a guess, made by putting other elements into another crystal's structure, and relaxing or resizing it with learned potentials"}, "values": {"electron_mass_mₑ": null, "hole_mass_mₑ": null}, "ground_state": {"method": "r²SCAN", "program": "dft", "energy_above_hull_meV_per_atom": 55, "magnetic_order": "none"}, "notes_on_the_results": {"notes": ["Electrons, whose edge lies at Γ: 0.28 mₑ in the ab plane and 0.26 along c, with a harmonic mean of 0.27. Their density-of-states mass, with all bands and valleys, is 0.26 mₑ. At the edge's own wavevector, the next band lies 1.68 eV higher. Among the states within 0.1 eV of the edge, that vertical distance falls to about 1.49 eV.", "Holes, whose edge lies at Γ: 2.39 mₑ in the ab plane and 2.48 along c, with a harmonic mean of 2.42. Their density-of-states mass, with all bands and valleys, is 2.31 mₑ. At the edge's own wavevector, the next band lies 0.43 eV lower. Among the states within 0.1 eV of the edge, that vertical distance falls to about 0.14 eV.", "With a gap under 0.1 eV the masses are unsure, since a slight error in the levels could close it, or change a light mass greatly.", "The remaining notes are on the crystal's structure and ground state.", "Another structure of this formula, one built by analogy with a form of SrBi₂O₆, in space group P-31m, lies 27 meV per atom below the crystal.", "In r²SCAN, a gap as narrow as this crystal's is often half the real one, or less."]}, "run_times": {"this_property": ["r²SCAN single point with band energies, 6 runs (18 atoms, 192 k-points): from 8 s (bands at 30 k-points) to 16 s (bands at 320 k-points) on 16 vCPUs (AMD EPYC), summing to 77 s.", "BoltzTraP2, band interpolation and Boltzmann transport (18 atoms, 5 bands, 234 irreducible k-points): 7 s on 4 vCPUs (Intel Xeon).", "Together these used 21 vCPU-minutes."]}}